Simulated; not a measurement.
{"material": "Fd-3m ZnGa₂O₄(110) on F-43m SiC(110)", "family": "junctions of semiconductors and insulators", "design": {"substrate": "SiC", "film": "ZnGa2O4", "fit": 1}, "method": "One abrupt interface between two stoichiometric slabs in vacuum, at 0 K, with the film strained to the substrate. Indices are on the axes of each space group's standard setting. Each crystal was relaxed beforehand in r²SCAN+rVV10 in VASP. The learned potential PET-MAD ranked its faces and endings, and with D3 chose the arrangement, and but for magnetic metals and some other magnets set the film's thinning and inner displacements and each slab's far face, which DFT holds as they are. r²SCAN+rVV10 in our DFT code (PAW, 480 eV, dipole correction) relaxed up to 6 Å on each side of the interface, and the same atoms of each slab alone, for up to three pairs of endings. The values are those of the pair with the highest work of separation less the cost of its two cuts, which is the potential's less what the bare slabs gain in DFT. Band edges are those of the unstrained bulk crystals in HSE06, plus any spin–orbit shift from r²SCAN in VASP, lined up by the atoms' potentials in each slab's middle, and followed to the interface along any field there.", "check_against_measurements": {"summary": "The valence offsets were compared with published measurements on 103 pairs, whatever face was measured, and the conduction offsets on 40, many of them derived from measured gaps. They were 0.91 and 0.93 eV off (root mean square). Half of the valence offsets were within 0.38 eV, but 19 missed by over 1 eV, and the worst by 3.9 eV. Sorted afterwards, those with a face that is said to be made neutral by a partly filled plane, or with a warning of a field, did no better than predicting no change, and those with a gap of over 6 eV were about 1.2 eV off. The work and the dipole are unchecked. About a fifth of the library was added after this comparison: most of its magnets, ordered alloys and semimetals, every crystal of over 24 atoms, and those with Pr, Nd or a noble gas.", "properties": {"valence offset": {"bar": "missed, with a mean error in a change of 0.92 eV, against a bar of 0.35 and 1.76 for predicting no change", "least_change_taken_as_resolved": "0.95 eV"}, "conduction offset": {"bar": "missed, with a mean error in a change of 0.70 eV, against a bar of 0.35 and 1.42 for predicting no change", "least_change_taken_as_resolved": "0.95 eV"}}}, "known_limit": "Our DFT code often warns that a k-mesh, which is shifted off Γ, lacks the crystal's symmetry. For 107 bulk crystals with that warning, the HSE06 gaps were within 0.1 eV of VASP's. Its effect on the slabs is untested.", "warnings": ["Nothing tests how far the two crystals would react in time, or whether this interface could be grown. Other faces, endings or oxygen contents can give very different values."], "caution": "Some of these results are doubtful; see the notes after them.", "substrate": {"formula": "SiC", "space_group": "F-43m", "lattice_lengths_A": [4.35, 4.35, 4.35], "face": "(110)", "cells_in_the_ending": 1, "outer_planes_before_relaxing": "SiC, SiC at 1.5 Å", "on_the_relaxed_bare_face": "each element's outermost atom lies at a depth of 0.0 Å for C and 0.2 Å for Si", "hse06_gap_eV": 2.22, "r2scan_rvv10_gap_without_spin_orbit_coupling_eV": 1.68, "spin_orbit_coupling_included": false, "bare_ionisation_energy_eV": 6.72, "bare_electron_affinity_eV": 4.49}, "film": {"formula": "ZnGa2O4", "space_group": "Fd-3m", "lattice_lengths_A": [8.322, 8.322, 8.322], "face": "(110)", "cells_in_the_ending": 1, "outer_planes_before_relaxing": "GaO₂, Zn₂Ga₂O₄ at 1.6 Å, Ga₂O₄ at 3.1 Å (the cut goes through a plane of Ga₂O₄, and leaves it partly filled, with GaO₂)", "on_the_relaxed_bare_face": "each element's outermost atom lies at a depth of 0.0 Å for O, 0.4 Å for Ga and 1.3 Å for Zn", "note": "The lattice lengths are the unstrained crystal's, and the bare levels the strained film's.", "hse06_gap_eV": 4.42, "r2scan_rvv10_gap_without_spin_orbit_coupling_eV": 3.2, "spin_orbit_coupling_included": true, "bare_ionisation_energy_eV": 8.58, "bare_electron_affinity_eV": 4.16}, "fit": "1 cell of ZnGa₂O₄(110) on 4 of SiC(110), with [1-10] along [1-10], in 53.5 Å² and 194 atoms; the film is strained by +4.5% and +4.5% in the plane and −2.9% along its normal", "values": {"valence_offset_eV": -1.67, "conduction_offset_eV": 0.53, "work_of_separation_J_per_m2": 2.36, "shortest_distance_across_A": 1.65, "interface_dipole_eV": 0.2, "alignment": "straddling (type I), with the lower conduction edge in SiC and the higher valence edge in SiC"}, "standard_errors": {}, "definitions": {"valence_offset_eV": "The film's valence edge less the substrate's.", "conduction_offset_eV": "The film's conduction edge less the substrate's.", "work_of_separation_J_per_m2": "The energy to part the interface into two relaxed slabs, with the film still strained.", "shortest_distance_across_A": "The shortest distance between an atom of the substrate and one of the film.", "interface_dipole_eV": "How far joining raises the film's levels against the substrate's, from where a common vacuum level puts them."}, "search": ["the learned potential PET-MAD, with D3's dispersion, relaxed 32 placings, and has a work of separation of 2.42 J/m² for this one", "SiC ends, before relaxing and in one cell of its face, in SiC, SiC at 1.5 Å", "ZnGa₂O₄ ends, before relaxing and in one cell of its face, in GaO₂, Zn₂Ga₂O₄ at 1.6 Å, Ga₂O₄ at 3.1 Å (the cut goes through a plane of Ga₂O₄, and leaves it partly filled, with GaO₂)"], "other_endings": [], "bonding": "shortest distance across 1.65 Å (O–Si, the film's atom first); contacts within 1.17 times their covalent radii and 0.7 Å of both atoms' shortest: O–Si 3.7 per nm² at 1.65–1.67 Å, Ga–C 1.9 per nm² at 1.91 Å, Zn–C 1.9 per nm² at 2.13 Å", "structure": {"cell_A": [[6.152, 0.0, 0.0], [0.0, 8.701, 0.0], [0.0, 0.0, 51.84]], "symbols": "Si C Si C Si C Si C Si C Si C Si C Si C Si C Si C Si C Si C Si C Si C Si C Si C Si C Si C Si C Si C Si C Si C Si C Si C Si C Si C Si C Si C Si C Si C Si C Si C Si C Si C Si C Si C Si C Si C Si C Si C Si C Si C Si C Si C Si C Si C Si C Si C O Ga O Zn Zn Ga Ga O O O O O O Ga Ga O O Zn Zn Ga Ga O O O O O O Ga Ga O O Zn Zn Ga Ga O O O O O O Ga Ga O O Zn Zn Ga Ga O O O O O O Ga Ga O O Zn Zn Ga Ga O O O O O O Ga Ga O O Zn Zn Ga Ga O O O O O O Ga Ga O O Zn Zn Ga Ga O O O O O Ga O", "substrate_atoms": 96, "positions_from_the_learned_potential_A": [[1.53, 1.95, 6.92], [6.15, 1.13, 6.68], [6.15, 0.0, 8.15], [1.54, 3.29, 8.19], [1.54, 2.17, 9.76], [6.15, 1.08, 9.73], [6.15, 0.0, 11.27], [1.54, 3.27, 11.28], [1.54, 2.18, 12.81], [0.0, 1.09, 12.81], [0.0, 0.0, 14.35], [1.54, 3.26, 14.35], [1.54, 2.18, 15.89], [0.0, 1.09, 15.89], [0.0, 0.0, 17.43], [1.54, 3.26, 17.43], [1.54, 2.18, 18.97], [6.15, 1.09, 18.95], [6.14, 8.69, 20.47], [1.54, 3.26, 20.51], [1.55, 2.17, 22.06], [0.01, 1.11, 22.02], [6.11, 8.49, 23.29], [1.54, 3.22, 23.59], [1.53, 6.3, 6.92], [6.15, 5.48, 6.68], [6.15, 4.35, 8.15], [1.54, 7.64, 8.19], [1.54, 6.52, 9.76], [6.15, 5.43, 9.73], [6.15, 4.35, 11.27], [1.54, 7.62, 11.28], [1.54, 6.53, 12.81], [0.0, 5.44, 12.81], [0.0, 4.35, 14.35], [1.54, 7.61, 14.35], [1.54, 6.53, 15.89], [0.0, 5.44, 15.89], [0.0, 4.35, 17.43], [1.54, 7.61, 17.43], [1.54, 6.53, 18.96], [0.0, 5.44, 18.96], [6.15, 4.35, 20.48], [1.54, 7.62, 20.49], [1.56, 6.51, 22.02], [0.01, 5.46, 22.06], [6.14, 4.07, 23.32], [1.57, 7.68, 23.5], [4.61, 1.95, 6.92], [3.07, 1.13, 6.68], [3.08, 0.0, 8.15], [4.61, 3.29, 8.19], [4.61, 2.17, 9.76], [3.07, 1.08, 9.73], [3.08, 0.0, 11.27], [4.61, 3.27, 11.28], [4.61, 2.18, 12.81], [3.08, 1.09, 12.81], [3.08, 0.0, 14.35], [4.61, 3.26, 14.35], [4.61, 2.18, 15.89], [3.08, 1.09, 15.89], [3.08, 0.0, 17.43], [4.61, 3.26, 17.43], [4.61, 2.18, 18.96], [3.08, 1.09, 18.96], [3.08, 0.0, 20.5], [4.62, 3.26, 20.48], [4.61, 2.19, 22.06], [3.08, 1.11, 22.03], [3.12, 0.04, 23.55], [4.59, 3.3, 23.5], [4.61, 6.3, 6.92], [3.07, 5.48, 6.68], [3.08, 4.35, 8.15], [4.61, 7.64, 8.19], [4.61, 6.52, 9.76], [3.07, 5.43, 9.73], [3.08, 4.35, 11.27], [4.61, 7.62, 11.28], [4.61, 6.53, 12.81], [3.08, 5.44, 12.81], [3.08, 4.35, 14.35], [4.61, 7.61, 14.35], [4.61, 6.53, 15.89], [3.08, 5.44, 15.89], [3.08, 4.35, 17.43], [4.61, 7.61, 17.43], [4.61, 6.53, 18.97], [3.08, 5.44, 18.96], [3.08, 4.35, 20.51], [4.61, 7.6, 20.51], [4.6, 6.52, 22.1], [3.07, 5.44, 22.06], [3.07, 4.25, 23.55], [4.59, 7.68, 23.55], [1.82, 0.17, 45.16], [1.82, 7.16, 44.8], [1.82, 5.24, 44.85], [1.82, 1.61, 43.86], [4.9, 7.84, 43.25], [0.45, 4.79, 43.48], [3.2, 4.79, 43.48], [3.28, 6.86, 43.52], [3.37, 2.93, 43.59], [0.37, 6.86, 43.52], [0.28, 2.93, 43.58], [1.82, 5.05, 42.15], [4.9, 4.83, 42.49], [4.9, 2.65, 42.46], [1.82, 7.1, 42.1], [1.82, 0.4, 42.08], [4.9, 0.67, 42.13], [4.9, 6.0, 40.78], [1.82, 3.65, 40.71], [3.35, 0.6, 40.77], [0.3, 0.6, 40.77], [0.12, 2.58, 40.79], [0.4, 7.22, 40.75], [3.53, 2.58, 40.79], [3.25, 7.22, 40.75], [4.9, 0.66, 39.47], [1.82, 0.43, 39.47], [1.82, 7.07, 39.36], [4.9, 2.72, 39.36], [4.9, 4.78, 39.24], [1.82, 5.01, 39.24], [1.82, 1.68, 37.93], [4.9, 8.11, 37.93], [0.28, 4.9, 37.93], [3.36, 4.9, 37.93], [3.22, 6.93, 37.93], [3.5, 2.86, 37.93], [0.43, 6.94, 37.93], [0.14, 2.86, 37.93], [1.82, 5.01, 36.62], [4.9, 4.78, 36.62], [4.9, 2.72, 36.5], [1.82, 7.07, 36.5], [1.82, 0.43, 36.38], [4.9, 0.66, 36.38], [4.9, 6.04, 35.07], [1.82, 3.76, 35.07], [3.36, 0.55, 35.07], [0.28, 0.55, 35.07], [0.14, 2.58, 35.07], [0.43, 7.21, 35.07], [3.5, 2.58, 35.07], [3.22, 7.21, 35.07], [4.9, 0.66, 33.76], [1.82, 0.43, 33.76], [1.82, 7.07, 33.64], [4.9, 2.72, 33.64], [4.9, 4.78, 33.53], [1.82, 5.01, 33.53], [1.82, 1.68, 32.21], [4.9, 8.11, 32.21], [0.28, 4.9, 32.21], [3.36, 4.9, 32.21], [3.22, 6.93, 32.21], [3.5, 2.86, 32.21], [0.43, 6.94, 32.21], [0.14, 2.86, 32.21], [1.82, 5.01, 30.9], [4.9, 4.78, 30.9], [4.9, 2.72, 30.79], [1.82, 7.07, 30.78], [1.82, 0.43, 30.67], [4.9, 0.66, 30.67], [4.87, 6.15, 29.51], [1.86, 3.63, 29.47], [3.33, 0.58, 29.39], [0.32, 0.58, 29.33], [0.12, 2.57, 29.32], [0.4, 7.22, 29.35], [3.53, 2.56, 29.37], [3.22, 7.24, 29.4], [4.87, 0.7, 27.95], [1.83, 0.37, 28.04], [1.79, 7.15, 27.98], [4.9, 2.63, 27.78], [4.9, 4.91, 27.92], [1.91, 5.06, 28.01], [1.9, 2.41, 25.53], [3.99, 0.0, 26.45], [0.35, 4.82, 26.99], [3.4, 4.89, 26.81], [3.14, 6.96, 26.59], [3.46, 3.05, 26.62], [0.53, 6.54, 26.34], [0.25, 3.07, 26.53], [2.89, 5.15, 24.95], [1.91, 6.75, 25.14], [3.0, 0.78, 25.01]], "relaxed_positions_A": [[1.53, 1.95, 6.92], [6.15, 1.13, 6.68], [6.15, 0.0, 8.15], [1.54, 3.29, 8.19], [1.54, 2.17, 9.76], [6.15, 1.08, 9.73], [6.15, 0.0, 11.27], [1.54, 3.27, 11.28], [1.54, 2.18, 12.81], [0.0, 1.09, 12.81], [0.0, 0.0, 14.35], [1.54, 3.26, 14.35], [1.54, 2.18, 15.89], [0.0, 1.09, 15.89], [0.0, 0.0, 17.43], [1.54, 3.26, 17.43], [1.54, 2.18, 18.97], [6.15, 1.09, 18.96], [6.15, 8.69, 20.48], [1.54, 3.27, 20.51], [1.55, 2.17, 22.05], [0.01, 1.11, 22.02], [6.13, 8.53, 23.32], [1.55, 3.2, 23.6], [1.53, 6.3, 6.92], [6.15, 5.48, 6.68], [6.15, 4.35, 8.15], [1.54, 7.64, 8.19], [1.54, 6.52, 9.76], [6.15, 5.43, 9.73], [6.15, 4.35, 11.27], [1.54, 7.62, 11.28], [1.54, 6.53, 12.81], [0.0, 5.44, 12.81], [0.0, 4.35, 14.35], [1.54, 7.61, 14.35], [1.54, 6.53, 15.89], [0.0, 5.44, 15.89], [0.0, 4.35, 17.43], [1.54, 7.61, 17.43], [1.54, 6.53, 18.96], [0.0, 5.44, 18.97], [6.15, 4.34, 20.49], [1.54, 7.61, 20.5], [1.56, 6.51, 22.03], [0.02, 5.45, 22.09], [6.14, 4.07, 23.35], [1.57, 7.69, 23.5], [4.61, 1.95, 6.92], [3.07, 1.13, 6.68], [3.08, 0.0, 8.15], [4.61, 3.29, 8.19], [4.61, 2.17, 9.76], [3.07, 1.08, 9.73], [3.08, 0.0, 11.27], [4.61, 3.27, 11.28], [4.61, 2.18, 12.81], [3.08, 1.09, 12.81], [3.08, 0.0, 14.35], [4.61, 3.26, 14.35], [4.61, 2.18, 15.89], [3.08, 1.09, 15.89], [3.08, 0.0, 17.43], [4.61, 3.26, 17.43], [4.61, 2.18, 18.96], [3.08, 1.08, 18.97], [3.09, -0.0, 20.51], [4.62, 3.26, 20.49], [4.61, 2.19, 22.07], [3.08, 1.11, 22.03], [3.12, 0.05, 23.56], [4.6, 3.28, 23.54], [4.61, 6.3, 6.92], [3.07, 5.48, 6.68], [3.08, 4.35, 8.15], [4.61, 7.64, 8.19], [4.61, 6.52, 9.76], [3.07, 5.43, 9.73], [3.08, 4.35, 11.27], [4.61, 7.62, 11.28], [4.61, 6.53, 12.81], [3.08, 5.44, 12.81], [3.08, 4.35, 14.35], [4.61, 7.61, 14.35], [4.61, 6.53, 15.89], [3.08, 5.44, 15.89], [3.08, 4.35, 17.43], [4.61, 7.61, 17.43], [4.61, 6.53, 18.97], [3.08, 5.44, 18.97], [3.08, 4.36, 20.51], [4.62, 7.59, 20.53], [4.61, 6.52, 22.13], [3.08, 5.44, 22.08], [3.07, 4.24, 23.54], [4.61, 7.68, 23.61], [1.77, 0.13, 45.12], [1.77, 7.12, 44.76], [1.77, 5.2, 44.81], [1.77, 1.58, 43.81], [4.85, 7.8, 43.2], [0.39, 4.75, 43.44], [3.15, 4.75, 43.44], [3.23, 6.83, 43.47], [3.32, 2.89, 43.55], [0.31, 6.82, 43.47], [0.22, 2.89, 43.54], [1.77, 5.02, 42.1], [4.85, 4.79, 42.45], [4.84, 2.61, 42.42], [1.77, 7.06, 42.06], [1.77, 0.36, 42.04], [4.84, 0.63, 42.09], [4.84, 5.96, 40.74], [1.77, 3.61, 40.67], [3.29, 0.56, 40.73], [0.24, 0.56, 40.73], [0.06, 2.54, 40.74], [0.34, 7.18, 40.7], [3.47, 2.54, 40.74], [3.19, 7.18, 40.7], [4.84, 0.62, 39.43], [1.77, 0.39, 39.43], [1.77, 7.03, 39.32], [4.84, 2.68, 39.31], [4.84, 4.74, 39.2], [1.77, 4.98, 39.2], [1.77, 1.65, 37.89], [4.84, 8.07, 37.89], [0.23, 4.86, 37.89], [3.31, 4.86, 37.89], [3.16, 6.9, 37.89], [3.45, 2.82, 37.89], [0.37, 6.9, 37.89], [0.09, 2.82, 37.89], [1.77, 4.98, 36.57], [4.84, 4.74, 36.57], [4.85, 2.68, 36.46], [1.77, 7.03, 36.46], [1.77, 0.39, 36.34], [4.84, 0.62, 36.34], [4.84, 6.0, 35.03], [1.77, 3.72, 35.03], [3.31, 0.51, 35.03], [0.23, 0.51, 35.03], [0.09, 2.55, 35.03], [0.37, 7.17, 35.03], [3.45, 2.55, 35.03], [3.16, 7.17, 35.03], [4.84, 0.62, 33.72], [1.77, 0.39, 33.72], [1.77, 7.03, 33.6], [4.84, 2.68, 33.6], [4.84, 4.74, 33.48], [1.77, 4.98, 33.48], [1.77, 1.65, 32.17], [4.84, 8.07, 32.17], [0.23, 4.86, 32.17], [3.31, 4.86, 32.17], [3.16, 6.9, 32.17], [3.45, 2.82, 32.17], [0.37, 6.9, 32.17], [0.09, 2.82, 32.17], [1.77, 4.98, 30.86], [4.84, 4.74, 30.86], [4.85, 2.68, 30.74], [1.77, 7.03, 30.74], [1.77, 0.39, 30.63], [4.84, 0.62, 30.63], [4.82, 6.13, 29.46], [1.81, 3.59, 29.41], [3.27, 0.55, 29.32], [0.26, 0.54, 29.29], [0.06, 2.53, 29.29], [0.35, 7.18, 29.33], [3.48, 2.51, 29.34], [3.17, 7.21, 29.37], [4.84, 0.64, 27.89], [1.75, 0.35, 28.02], [1.75, 7.14, 27.95], [4.88, 2.57, 27.71], [4.87, 4.9, 27.9], [1.87, 5.03, 27.99], [1.93, 2.36, 25.52], [4.23, -0.21, 26.28], [0.31, 4.8, 26.97], [3.37, 4.88, 26.8], [3.12, 6.92, 26.6], [3.42, 3.05, 26.62], [0.5, 6.54, 26.34], [0.23, 3.05, 26.51], [2.87, 5.14, 24.94], [1.9, 6.75, 25.13], [3.02, 0.73, 25.05]], "largest_force_eV_per_A": 0.029}, "notes_on_the_results": {"warnings": ["ZnGa₂O₄'s bare levels, and so the dipole, are those of its partly filled plane, and may be far from a real surface's. So may the line-up, where the crystals hardly bond.", "The joined cell has rearranged, moving an atom of O in ZnGa₂O₄ by 1.3 Å, and another search could end elsewhere."]}, "run_times": ["structure search with the learned potential PET-MAD and D3 (194 atoms): 659 s on 16 vCPUs (AMD EPYC).", "r²SCAN+rVV10 potentials and edges of a bulk crystal in our DFT code, 2 runs (2 to 14 atoms): 4 to 6 s each on 16 vCPUs (AMD EPYC, Intel Xeon).", "HSE06 band edges of a bulk crystal in our DFT code, 2 runs (2 to 14 atoms): 8 to 18 s each on 16 vCPUs (Intel Xeon).", "r²SCAN+rVV10 relaxation of a slab in our DFT code, 3 runs (96 to 194 atoms): 43 to 769 s each on 16 vCPUs (AMD EPYC).", "r²SCAN+rVV10 single point of a slab in our DFT code, 3 runs (96 to 194 atoms): 47 to 230 s each on 16 vCPUs (AMD EPYC, Intel Xeon)."]}